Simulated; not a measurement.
{"title": "Diffusion of Ga through TaC, as an interstitial", "series": ["Ga in conducting carbides, between the sites", "Guests in TaC, between the sites"], "method": "Plane-wave PAW DFT in our DFT code, in a neutral periodic cell of the ideal crystal, of fixed size, at 0 K, with no zero-point energy or spin–orbit coupling. The learned potential PET-OMat-S 1.0 proposed starting structures, and gives none of the values. r²SCAN relaxed them with quicker settings: a 2×2×2 k-mesh, a smearing of 0.2 eV, coarser grids, larger cores for a host's late metals, and plane waves that fade out around 390 eV. r²SCAN's energies are single points at those structures, on a 5×5×5 mesh (interpolated from a coarser one) with that cutoff at 390 eV and a search for lower electronic and magnetic states, and are extrapolated from a smearing of 0.1 eV to none. PBEsol, RPBE and optB86b-vdW gave single points on the coarse mesh, with spin only where r²SCAN has moments and with those structures stretched to each one's own lattice, and take r²SCAN's correction for the mesh. Tantalum has 13 valence electrons.", "search": "The potential found 5 forms and tried 40 paths between them. r²SCAN then made 8 relaxations, screened the saddles that could matter by single points, and made 1 climbing-image elastic band, from bent starts. No saddle's vibrations were calculated. The search lets the guest push out a host atom that stays near, but adds no other defect to the ideal crystal. This is diffusion through the perfect lattice, while in a real film grain boundaries are often much faster.", "definitions": "The migration barrier is the highest saddle of the lowest path found on which the guest can travel without end, over the defect's lowest form. The highest saddle over the guest's own element is the solution energy plus the barrier. The guest comes from orthorhombic (α) Ga. The host's formation energy takes its carbon from diamond. A relaxation volume is by how much the defect would swell a free crystal, and directions are on the conventional cell's three axes.", "known_errors": "Interstitials' barriers in compounds haven't been checked against measurements. In tests, a final mesh 1.6 times as dense moved 9 barriers by 0.01 eV on average (0.4% of their size, and 0.03 eV at most), and 21 vacancies' formation energies by 0.03 eV on average (1.4% of their size, and 0.13 eV at most). Cells of twice the size moved 14 barriers by 0.09 eV on average (3.0% of their size, and 0.39 eV at most), and 12 vacancies' formation energies by 0.07 eV on average (2.3% of their size, and 0.29 eV at most). VASP in our DFT code's place moved 7 barriers by 0.01 eV on average (0.3% of their size, and 0.02 eV at most), and 4 vacancies' formation energies by 0.01 eV on average (0.3% of their size, and 0.02 eV at most). The search can miss a lower path or form. Of 53 routes that a test searched again, twice as hard and with other potentials, 4 ended with a saddle or a resting form over 0.1 eV lower, and 2 with one that much higher, by up to 23% of the barrier. ", "host": {"name": "TaC", "structure": "rock salt", "space_group": "Fm-3m (225)", "r²SCAN lattice constants, Å": [4.462, 4.462, 4.462], "r²SCAN bulk modulus, GPa": 336, "supercell": "128 sites, at least 12.62 Å from their images", "formation energy, eV per atom": {"r²SCAN": -0.74, "PBEsol": -0.68, "RPBE": -0.65, "optB86b-vdW": -0.7}, "r²SCAN mean Bader charges, e": {"Ta": 2.01, "C": -2.01}, "r²SCAN chemical potentials, in eV from the pure elements'": {"Ta-rich (where C vacancies cost nothing)": {"Ta": -0.85, "C": -0.63}, "C-rich": {"Ta": -1.48, "C": 0.0}}}, "values": {"migration barrier, eV": {"r²SCAN": 2.51, "PBEsol": 2.85, "RPBE": 2.62, "optB86b-vdW": 2.69}, "solution energy, eV": {"r²SCAN": 9.0, "PBEsol": 8.68, "RPBE": 8.75, "optB86b-vdW": 8.74}, "highest saddle over the guest's own element, eV": {"r²SCAN": 11.51, "PBEsol": 11.53, "RPBE": 11.37, "optB86b-vdW": 11.44}, "directions": "That barrier is for travel in all three dimensions.", "with the guest never resting on a host atom's site": {"lowest such form over the lowest of all, eV": {"r²SCAN": 0.24, "PBEsol": 0.55, "RPBE": 0.51, "optB86b-vdW": 0.5}, "migration barrier from that form, eV": {"r²SCAN": 2.27, "PBEsol": 2.3, "RPBE": 2.11, "optB86b-vdW": 2.2}}, "agreement": "r²SCAN, PBEsol, RPBE and optB86b-vdW put the migration barrier from 2.51 to 2.85 eV, a spread of 14% of r²SCAN's value."}, "rates": {"about": "Each is log₁₀ of a rate in s⁻¹, as ν exp(−E/kT) with that functional's energy. ν is 5.6 THz, the frequency in a sine-shaped well of the limiting hop's r²SCAN height, length and mass. That leaves out the entropy and the number of equivalent hops, which can add two or more decades, and an error of 0.1 eV is 0.75 decades at 400 °C.", "one interstitial's passages over the highest saddle": {"100 °C": {"r²SCAN": -21.2, "PBEsol": -25.8, "RPBE": -22.6, "optB86b-vdW": -23.6}, "400 °C": {"r²SCAN": -6.1, "PBEsol": -8.6, "RPBE": -6.9, "optB86b-vdW": -7.4}, "800 °C": {"r²SCAN": 1.0, "PBEsol": -0.7, "RPBE": 0.4, "optB86b-vdW": 0.1}}}, "the lowest form, in r²SCAN": {"form": "The guest is on a site of C, 0.06 Å from its centre. An atom of C (1.9 Å from the guest) lies off the sites, 1.44 Å from an atom of C.", "guest's nearest atoms' distances, Å": {"C": [1.91], "Ta": [2.42, 2.45, 2.45, 2.47]}, "guest's Bader charge, e": -0.54, "guest's Bader volume, Å³": 13.4, "guest's moment, μB": 0.0, "relaxation volume, Å³": 20.1, "atoms around the guest (x y z from it, Å)": "C 1.26 -1.27 -0.68; Ta -0.06 0.07 2.42; Ta -2.45 0.05 -0.04; Ta -0.04 2.45 -0.05; Ta 0.05 -0.03 -2.47; Ta -0.25 -2.48 0.08; Ta 2.48 0.25 0.05; C 2.17 -2.17 -0.02; C 2.21 0.05 2.21; C -0.05 -2.22 2.22; C -0.03 2.27 2.21; C -2.27 0.04 2.21; C -2.26 2.26 -0.03; C -2.26 0.03 -2.28; C -0.02 2.27 -2.28; C -2.34 -2.22 -0.02; C 2.23 2.34 -0.02; C 2.30 0.13 -2.36; C -0.12 -2.29 -2.36"}, "the highest saddle, in r²SCAN": {"on a hop in which": "the guest moves 2.23 Å", "guest's nearest atoms' distances, Å": {"C": [1.82, 1.82], "Ta": [2.23, 2.24]}, "guest's Bader charge, e": 0.7, "guest's Bader volume, Å³": 9.0, "guest's moment, μB": 0.0, "relaxation volume, Å³": 22.3, "atoms around the guest (x y z from it, Å)": "C 1.28 0.00 -1.30; C -1.30 0.00 1.28; Ta 1.58 -0.01 1.58; Ta -1.58 0.01 -1.58; C 1.14 2.16 1.14; C 1.14 -2.17 1.14; C -1.15 -2.16 -1.15; C -1.15 2.17 -1.15; Ta 1.15 -2.29 -1.17; Ta 1.15 2.29 -1.16; Ta -1.17 -2.29 1.15; Ta -1.16 2.29 1.15"}, "path": {"about": "Energies here are r²SCAN's with the quicker settings, over form A, which is the lowest with the final ones. These hops can be repeated without end, and each round advances the guest by 1.58 Å along [1 0 1] on average.", "forms": {"A": {"energy, eV": 0.0, "form": "The guest is on a site of C, 0.06 Å from its centre. An atom of C (1.9 Å from the guest) lies off the sites, 1.44 Å from an atom of C."}, "B": {"energy, eV": 0.19, "form": "The guest lies off the sites, 1.93 Å from the nearest."}}, "hops": [{"from": "B", "to": "B", "in which": "the guest moves 2.23 Å", "top, eV": 2.43}]}, "run_times": ["r²SCAN relaxation of the perfect supercell, in our DFT code (128 atoms): 65 s on 16 vCPUs (AMD EPYC).", "r²SCAN single points at the full cutoff, on the fine mesh with a search for lower electronic states, and on the coarse mesh, in our DFT code (128 atoms): 639 s on 16 vCPUs (AMD EPYC).", "single points in PBEsol, RPBE, optB86b-vdW, in our DFT code (128 atoms): 100 s on 8 vCPUs (AMD EPYC).", "relaxations of a reference crystal or molecule in each functional, in our DFT code, 8 runs (1 to 8 atoms): 4 to 217 s each on 8 vCPUs (AMD EPYC, Intel Xeon).", "a search for forms and paths with the learned potential PET-OMat-S 1.0, which only proposes structures (129 atoms): 739 s on 8 vCPUs (AMD EPYC).", "a stretch of the search for the lowest path, which is many r²SCAN relaxations and elastic bands, in our DFT code (129 atoms): 54 s on one H100.", "r²SCAN single points at the full cutoff, on the fine mesh with a search for lower electronic states, and on the coarse mesh, in our DFT code, 3 runs (129 atoms): 26 to 39 s each on one H100.", "single points in PBEsol, RPBE, optB86b-vdW, in our DFT code (129 atoms): 17 s on one H100."]}